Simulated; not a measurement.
{"formula": "Fr2S2O6", "space_group": "P6_3mc", "property": "relaxed structure and formation energy", "method": {"name": "r²SCAN", "program": "dft", "known_error": "On oxides and halides in our tests, it missed measured formation enthalpies by 0.07 eV per atom and volumes by 1% on average."}, "notes": ["The values with spin–orbit coupling rest on a further run, with no atom moved. All the others leave it out.", "The hull is built from a list of measured and predicted phases of these elements, in the same method. Most of those were relaxed by a learned potential and then loosely by DFT, which in a few left the potential's cell as it was.", "A label such as Fr1 counts that element's sites, in the structure's order.", "Our list of phases has no other structure of this formula, so none was compared.", "Nearly all the compounds of Fr from which the hull is built are copies of like elements' compounds, so a missing competing phase is likelier than usual.", "Francium has no stable isotope, so this crystal is radioactive.", "The gap in r²SCAN is typically 20 to 30% too narrow, by our tests."], "values": {"formation_energy_eV_per_atom": -1.751, "energy_above_hull_meV_per_atom": 16, "band_gap_eV": 5.72, "gap_is_direct": true, "least_direct_gap_eV": 5.72, "density_g_per_cm3": 4.69, "volume_Å3_per_atom": 21.45, "magnetic_order": "none", "formation_energy_with_spin_orbit_eV_per_atom": -1.75, "band_gap_with_spin_orbit_eV": 5.73, "least_direct_gap_with_spin_orbit_eV": 5.73, "dimensions_of_bonding": 3, "is_polar": true, "nearest_neighbours_Å": {"S–O": 1.46, "Fr–O": 3.25}, "neighbours": {"Fr1": "9 O (3 at 3.25 and 6 at 3.36 Å)", "Fr2": "12 O (3 at 3.30, 6 at 3.33 and 3 at 3.80 Å) [distorted FrO₁₂ anticuboctahedron]", "S1": "3 O at 1.46 Å and 1 S at 2.16 Å", "S2": "3 O at 1.46 Å and 1 S at 2.16 Å", "O1": "1 S at 1.46 Å and 3 Fr (1 at 3.25 and 2 at 3.33 Å)", "O2": "1 S at 1.46 Å and 4 Fr (1 at 3.30, 2 at 3.36 and 1 at 3.80 Å)"}, "shortest_distances_of_other_pairs_Å": {"Fr–S": 3.76}, "lowest_mixture_of_other_formulas": [{"formula": "Fr2S2O7", "space_group": "P-1", "share_of_atoms": 0.733, "formation_energy_eV_per_atom": -1.777, "structure_is_by_analogy": true}, {"formula": "Fr2SO4", "space_group": "Pnma", "share_of_atoms": 0.233, "formation_energy_eV_per_atom": -1.989, "structure_is_by_analogy": true}, {"formula": "S", "share_of_atoms": 0.033}], "energy_above_that_mixture_meV_per_atom": 16}, "structure": {"cell": {"a": 6.5, "c": 11.723}, "sites": [["Fr", "2a", 0, 0, 0], ["Fr", "2b", "1/3", "2/3", 0.2402], ["S", "2b", "1/3", "2/3", 0.7231], ["S", "2b", "1/3", "2/3", 0.907], ["O", "6c", 0.2074, 0.7926, 0.6933], ["O", "6c", 0.4589, 0.5411, 0.9393]], "relaxed_in": "r²SCAN", "before_relaxation": {"source": "a guess, made by putting other elements into another crystal's structure, with its cell estimated from like compounds, by learned potentials and a fit to DFT's volumes", "space_group": "P6_3mc", "cell": {"a": 6.414, "c": 11.906}, "sites": [["Fr", "2a", 0, 0, 0], ["Fr", "2b", "1/3", "2/3", 0.2403], ["S", "2b", "1/3", "2/3", 0.7208], ["S", "2b", "1/3", "2/3", 0.9038], ["O", "6c", 0.2042, 0.7958, 0.6913], ["O", "6c", 0.462, 0.538, 0.9358]]}}, "notes_on_the_results": {"notes": ["DFT reaches this structure both by itself and after a learned potential has taken the relaxation's first steps. No distortion of lower symmetry was looked for, except any that an order of spins or orbitals brings, so the crystal may be unstable against one.", "The formation energy is relative to bcc Fr (a calculated form, as the solid has never been made), orthorhombic S₈ and O₂ molecules.", "The relaxed crystal is itself among the listed phases, one built by analogy with a form of CsSO₃.", "No moments survive from a start with parallel spins.", "The band gap is direct, at Γ."]}, "run_times": {"relaxation_and_ground_state": ["The learned potential PET-MAD, first guess at the structure, which DFT may not use (20 atoms): 10 s on 4 vCPUs (AMD EPYC).", "r²SCAN single point, 4 runs (20 atoms): from 29 s (18 k-points) to 2.0 min (32 k-points, spin-polarised) on 4 vCPUs (Intel Xeon), summing to 5.9 min.", "r²SCAN relaxation, 2 runs (20 atoms): 2.2 min (18 k-points, 5 steps) and 3.6 min (32 k-points, 7 steps) on 4 vCPUs (Intel Xeon).", "r²SCAN single point with band energies (20 atoms, 32 k-points, bands at 39 k-points): 18 s on 16 vCPUs (AMD EPYC).", "r²SCAN single point with band energies (20 atoms, 32 k-points, bands at 3 k-points): 46 s on 4 vCPUs (Intel Xeon).", "r²SCAN+SOC single point with band energies (20 atoms, 18 k-points, bands at 7 k-points): 68 s on 16 vCPUs (Intel Xeon).", "Together these used 73 vCPU-minutes."]}}